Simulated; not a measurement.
{"formula": "SrSiF6", "space_group": "R-3", "property": "orbital make-up of the electronic states", "method": {"name": "r²SCAN, with Löwdin's projections of the states", "program": "our DFT code", "known_error": "In our tests on 61 crystals, our DFT code and VASP agreed within 0.05 eV on a centre and 1 point on a share nine times in ten, but another choice of orbitals often changes a share by 10 to 60% of itself, and typically moves a centre by 0.1 eV, or by 0.3 for an early metal's d and 0.7 for a metal's p."}, "notes": ["Our DFT code projects the states on free atoms' orbitals, made orthogonal by Löwdin's method, and our own script averages over energy, so counts and shares are approximate.", "A shell's centre is the mean energy of the middle 80% of its filled states, over all its element's atoms, and its marks are the means around their 10% and 90% points. Its count includes its share of the bonds, so a formally empty shell has one too.", "What a shell has below the lowest energy that is counted, as in the 2s bands of N, O and F, is left out, so its count can be short.", "Energies are from the valence-band top, and states are counted down to −12 eV. A shell may have gaps between its marks, so its centre is a mean and needn't be a level. Weight in a distant band can pull a mark far out, and the centre too.", "The shares of the highest filled and the lowest empty state are means over any states that are degenerate with them. Those within 0.3 eV can differ, since a flatter band nearby can outweigh that state.", "The empty d shell of Sr is projected on for the shares, and not for the counts.", "The d shell of Sr is wide enough to take in part of the neighbours' states, so its weight in the filled states can be too high.", "The remaining notes are on the crystal's structure and ground state.", "The gap of a halide in r²SCAN is typically 25 to 35% too narrow, by our tests."], "caution": "Some of these results are doubtful; see the notes after them.", "structure": {"cell": {"a": 5.164, "c": 14.247}, "sites": [["Si", "3a", 0, 0, 0], ["Sr", "3b", 0, 0, 0.5], ["F", "18f", -0.0807, 0.306, 0.2645]], "relaxed_in": "r²SCAN", "starting_structure": "a guess, made by putting other elements into a known structure and scaling its cell"}, "values": {"filled_shells": {"Si 3p": {"electrons_per_atom": 0.6, "centre_eV": -3.91, "lower_mark_eV": -4.1, "upper_mark_eV": -3.1}, "F 2p": {"electrons_per_atom": 5.7, "centre_eV": -1.75, "lower_mark_eV": -4.2, "upper_mark_eV": -0.2}}, "shares_within_0.3_eV_of_the_valence_band_top_percent": {"F 2p": 99, "the rest": 1}, "shares_within_0.3_eV_of_the_conduction_band_bottom_percent": {"F 2p": 2, "the rest": 97}, "shares_of_the_highest_filled_state_percent": {"F 2p": 99, "the rest": 1}, "shares_of_the_lowest_empty_state_percent": {"F 2p": 1, "the rest": 99}}, "ground_state": {"method": "r²SCAN", "program": "our DFT code", "energy_above_hull_meV_per_atom": 31, "magnetic_order": "none"}, "notes_on_the_results": {"notes": ["The rest of the states lies in shells that aren't named, such as most elements' outer s, or in no orbital, as between the atoms. At the conduction-band bottom it is so large that the named shells are a poor description. Most metals' empty p shells aren't projected on, so their neighbours' counts and shares take in part of that weight.", "The remaining notes are on the crystal's structure and ground state.", "The crystal's relaxation moved far from the starting structure.", "The crystal lies 31 meV per atom above another structure of this formula, one built by analogy with a form of BaSiF₆, in space group R-3m."]}, "run_times": {"this_property": ["Our DFT code, r²SCAN single point with density of states, 2 runs (8 atoms, 6×6×6 k-mesh, 13×13×13 k-mesh for the density of states): 9 s each on 16 vCPUs (AMD EPYC).", "Of these, the runs added for the analysis of the shells (methods run: r²SCAN) used 2.4 vCPU-minutes.", "Of these, the runs added for the analysis of the band edges (methods run: r²SCAN) used 2.4 vCPU-minutes.", "A calculation may also rest on runs that weren't added for it."]}}